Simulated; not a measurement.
{"series": "Pairs of Mg on a site of Al with a defect on a site of O in α-Al2O3, at the charge -1", "what_changes": "the partner", "about": "These values are gathered from the members' own records, and the series may have further members that aren't given here. A pair of members is compared in the methods that have both. The methods disagree on it if two put it in opposite orders, each by more than any stated margin, and it's otherwise too close to tell if one is within that margin. Signs are counted likewise. A percentage is null where the mean size is within the margin. Agreement between methods doesn't show that they're right.", "quantities": [{"quantity": "the relaxation volume with the Fermi level tied to the valence band's edge, in Å³", "methods_and_checks": ["Plane-wave PAW DFT, from supercells' stresses, with each method on its own lattice. Against measurements, and as a share of their mean size, HSE06 missed the volumes of 12 dopants in Si, Ge, GaAs and diamond by 20% on average, the pressure shifts of 16 levels in Si, Ge, GaAs and InP by 19%, and the traceless dipoles of 6 defects in Si and diamond by 26%, with every clear sign right. Most of those levels' shifts are largely the band's own. No other host was checked, and so no oxide or nitride."], "members": [{"member": "C on a site of O", "HSE06": 10.1, "DD-r²SCAN": 9.9, "r²SCAN": 9.9}, {"member": "N on a site of O", "HSE06": 7.1, "DD-r²SCAN": 6.9, "r²SCAN": 6.9}, {"member": "a vacancy of O", "HSE06": 3.1, "DD-r²SCAN": 2.9, "r²SCAN": 2.9}], "agreement": {"margin": 0.7, "all methods": {"on_each_member's_sign": {"agree": 3, "disagree": 0}, "on_each_pair's_order": {"agree": 3, "disagree": 0}}, "DD-r²SCAN against HSE06": {"on_each_member's_sign": {"agree": 3, "disagree": 0}, "on_each_pair's_order": {"agree": 3, "disagree": 0}, "mean_difference": -0.2, "mean_absolute_difference_as_percent_of_the_mean_size": 3.0, "mean_absolute_difference_in_changes_between_members_as_percent_of_their_mean_size": 0.0}, "r²SCAN against HSE06": {"on_each_member's_sign": {"agree": 3, "disagree": 0}, "on_each_pair's_order": {"agree": 3, "disagree": 0}, "mean_difference": -0.2, "mean_absolute_difference_as_percent_of_the_mean_size": 3.0, "mean_absolute_difference_in_changes_between_members_as_percent_of_their_mean_size": 0.0}}}]}